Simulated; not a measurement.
{"material": "P6₃/mmc InGaO₃(11-20) on I-42d CdSiAs₂(101)", "family": "junctions of semiconductors and insulators", "design": {"substrate": "CdSiAs2", "film": "InGaO3", "fit": 1}, "method": "One abrupt interface between two stoichiometric slabs in vacuum, at 0 K, with the film strained to the substrate. Indices are on the axes of each space group's standard setting. Each crystal was relaxed beforehand in r²SCAN+rVV10 in VASP. The learned potential PET-MAD ranked its faces and endings, and with D3 chose the arrangement, and but for magnetic metals and some other magnets set the film's thinning and inner displacements and each slab's far face, which DFT holds as they are. r²SCAN+rVV10 in our DFT code (PAW, 480 eV, dipole correction) relaxed up to 6 Å on each side of the interface, and the same atoms of each slab alone, for up to three pairs of endings. The values are those of the pair with the highest work of separation less the cost of its two cuts, which is the potential's less what the bare slabs gain in DFT. Band edges are those of the unstrained bulk crystals in HSE06, plus any spin–orbit shift from r²SCAN in VASP, lined up by the atoms' potentials in each slab's middle, and followed to the interface along any field there.", "check_against_measurements": {"summary": "The valence offsets were compared with published measurements on 103 pairs, whatever face was measured, and the conduction offsets on 40, many of them derived from measured gaps. They were 0.91 and 0.93 eV off (root mean square). Half of the valence offsets were within 0.38 eV, but 19 missed by over 1 eV, and the worst by 3.9 eV. Sorted afterwards, those with a face that is said to be made neutral by a partly filled plane, or with a warning of a field, did no better than predicting no change, and those with a gap of over 6 eV were about 1.2 eV off. The work and the dipole are unchecked. About a fifth of the library was added after this comparison: most of its magnets, ordered alloys and semimetals, every crystal of over 24 atoms, and those with Pr, Nd or a noble gas.", "properties": {"valence offset": {"bar": "missed, with a mean error in a change of 0.92 eV, against a bar of 0.35 and 1.76 for predicting no change", "least_change_taken_as_resolved": "0.95 eV"}, "conduction offset": {"bar": "missed, with a mean error in a change of 0.70 eV, against a bar of 0.35 and 1.42 for predicting no change", "least_change_taken_as_resolved": "0.95 eV"}}}, "known_limit": "Our DFT code often warns that a k-mesh, which is shifted off Γ, lacks the crystal's symmetry. For 107 bulk crystals with that warning, the HSE06 gaps were within 0.1 eV of VASP's. Its effect on the slabs is untested.", "warnings": ["Nothing tests how far the two crystals would react in time, or whether this interface could be grown. Other faces, endings or oxygen contents can give very different values."], "caution": "Some of these results are doubtful; see the notes after them.", "substrate": {"formula": "CdSiAs2", "space_group": "I-42d", "lattice_lengths_A": [5.9, 5.9, 10.918], "face": "(101)", "cells_in_the_ending": 2, "outer_planes_before_relaxing": "Cd, As at 0.6 Å, Cd at 1.3 Å, As₂ at 2.2 Å", "on_the_relaxed_bare_face": "each element's outermost atom lies at a depth of 0.0 Å for As, 0.5 Å for Cd and 2.1 Å for Si", "hse06_gap_eV": 1.45, "r2scan_rvv10_gap_without_spin_orbit_coupling_eV": 1.13, "spin_orbit_coupling_included": true, "bare_ionisation_energy_eV": 5.1, "bare_electron_affinity_eV": 3.65}, "film": {"formula": "InGaO3", "space_group": "P6_3/mmc", "lattice_lengths_A": [3.322, 3.322, 12.027], "face": "(11-20)", "cells_in_the_ending": 1, "outer_planes_before_relaxing": "In₂Ga₂O₆, In₂Ga₂O₆ at 1.7 Å", "on_the_relaxed_bare_face": "each element's outermost atom lies at a depth of 0.0 Å for O, 0.2 Å for In and 0.2 Å for Ga", "note": "The lattice lengths are the unstrained crystal's, and the bare levels the strained film's.", "hse06_gap_eV": 3.3, "r2scan_rvv10_gap_without_spin_orbit_coupling_eV": 2.19, "spin_orbit_coupling_included": true, "bare_ionisation_energy_eV": 7.25, "bare_electron_affinity_eV": 3.95}, "fit": "1 cell of InGaO₃(11-20) on 2 of CdSiAs₂(101), with [1-100] along [010], in 73.2 Å² and 190 atoms; the film is strained by +3.2% and +2.5% in the plane and −2.2% along its normal", "values": {"valence_offset_eV": -2.69, "conduction_offset_eV": -0.85, "work_of_separation_J_per_m2": 0.75, "shortest_distance_across_A": 1.86, "interface_dipole_eV": -0.55, "alignment": "staggered (type II), with the lower conduction edge in InGaO₃ and the higher valence edge in CdSiAs₂"}, "standard_errors": {}, "definitions": {"valence_offset_eV": "The film's valence edge less the substrate's.", "conduction_offset_eV": "The film's conduction edge less the substrate's.", "work_of_separation_J_per_m2": "The energy to part the interface into two relaxed slabs, with the film still strained.", "shortest_distance_across_A": "The shortest distance between an atom of the substrate and one of the film.", "interface_dipole_eV": "How far joining raises the film's levels against the substrate's, from where a common vacuum level puts them."}, "search": ["the learned potential PET-MAD, with D3's dispersion, relaxed 32 placings, and has a work of separation of 0.76 J/m² for this one", "CdSiAs₂(101) is made neutral by a partly filled outer plane, and ends, before relaxing and in 2 cells of its face, in Cd, As at 0.6 Å, Cd at 1.3 Å, As₂ at 2.2 Å", "InGaO₃ ends, before relaxing and in one cell of its face, in In₂Ga₂O₆, In₂Ga₂O₆ at 1.7 Å"], "other_endings": [], "bonding": "shortest distance across 1.86 Å (O–As, the film's atom first); contacts within 1.17 times their covalent radii and 0.7 Å of both atoms' shortest: O–As 1.4 per nm² at 1.86 Å, O–Cd 4.1 per nm² at 2.19–2.35 Å, In–As 1.4 per nm² at 2.68 Å, Ga–Si 1.4 per nm² at 2.68 Å", "structure": {"cell_A": [[5.9, 0.0, 0.0], [0.0, 12.41, 0.0], [0.0, 0.0, 57.6]], "symbols": "Cd As Cd As As Si Si As As Si Si As As Cd Cd As As Cd Cd As As Si Si As As Si Si As As Cd Cd As As Cd Cd As As Si Si As As Si Si As As Cd Cd As As Cd Cd As As Si Si As As Si Si As As Cd Cd As As Cd Cd As As Si Si As As Si Si As As Cd As Cd In In Ga Ga O O O O O O In In Ga Ga O O O O O O In In Ga Ga O O O O O O In In Ga Ga O O O O O O In In Ga Ga O O O O O O In In Ga Ga O O O O O O In In Ga Ga O O O O O O In In Ga Ga O O O O O O In In Ga Ga O O O O O O In In Ga Ga O O O O O O In In Ga Ga O O O O O O", "substrate_atoms": 80, "positions_from_the_learned_potential_A": [[2.83, 5.12, 7.55], [0.9, 6.64, 7.08], [2.5, 8.33, 8.35], [1.25, 10.63, 8.64], [4.67, 3.94, 8.8], [2.62, 12.16, 9.72], [0.03, 5.95, 9.15], [4.63, 7.86, 9.84], [1.67, 1.82, 9.56], [5.86, 9.78, 10.44], [3.01, 3.57, 10.48], [4.48, 11.65, 10.96], [1.49, 5.36, 10.94], [0.1, 1.31, 11.69], [2.93, 7.39, 11.8], [1.22, 9.31, 12.4], [4.2, 3.09, 12.44], [2.95, 11.2, 13.07], [0.0, 4.99, 13.07], [1.48, 0.8, 13.92], [4.42, 7.01, 13.92], [2.95, 2.59, 14.36], [0.0, 8.8, 14.36], [4.66, 10.7, 15.01], [1.71, 4.5, 15.01], [0.0, 0.19, 15.66], [2.95, 6.4, 15.66], [4.42, 1.98, 16.1], [1.48, 8.19, 16.1], [0.0, 4.0, 16.96], [2.95, 10.2, 16.96], [1.24, 12.1, 17.61], [4.19, 5.9, 17.61], [2.95, 1.59, 18.26], [0.0, 7.8, 18.26], [1.48, 3.61, 19.11], [4.42, 9.81, 19.11], [2.95, 5.4, 19.55], [0.0, 11.6, 19.55], [4.66, 1.09, 20.2], [1.71, 7.3, 20.2], [0.0, 3.0, 20.85], [2.95, 9.2, 20.85], [4.42, 4.79, 21.29], [1.48, 10.99, 21.29], [0.0, 6.8, 22.15], [2.95, 0.6, 22.15], [1.24, 2.5, 22.8], [4.19, 8.7, 22.8], [2.95, 4.4, 23.45], [0.0, 10.6, 23.45], [1.48, 6.41, 24.31], [4.42, 0.21, 24.31], [2.95, 8.2, 24.74], [0.0, 2.0, 24.74], [4.66, 3.9, 25.39], [1.71, 10.1, 25.39], [0.0, 5.8, 26.04], [2.95, 12.01, 26.04], [4.42, 7.59, 26.48], [1.48, 1.38, 26.48], [0.0, 9.61, 27.34], [2.95, 3.4, 27.34], [1.31, 5.39, 27.9], [4.13, 11.44, 28.0], [2.96, 7.32, 28.77], [5.87, 0.89, 28.57], [1.27, 9.2, 29.7], [4.6, 3.03, 29.36], [2.84, 10.96, 29.95], [0.06, 4.96, 29.81], [4.56, 6.59, 30.75], [1.72, 0.55, 30.48], [5.76, 8.42, 31.66], [2.94, 2.54, 30.94], [4.22, 10.35, 31.76], [1.93, 4.65, 31.25], [0.05, 12.21, 32.31], [4.41, 2.04, 32.71], [5.85, 4.21, 32.78], [3.3, 4.36, 50.32], [3.29, 10.56, 50.32], [1.7, 1.56, 50.26], [4.89, 7.76, 50.26], [3.5, 1.93, 50.45], [3.09, 8.13, 50.44], [1.39, 3.49, 50.52], [4.91, 5.83, 50.45], [5.2, 9.69, 50.52], [1.69, 12.04, 50.45], [0.34, 4.76, 48.97], [0.35, 10.96, 48.97], [4.4, 1.57, 48.87], [2.19, 7.77, 48.87], [0.41, 1.52, 48.86], [0.28, 7.72, 48.86], [4.44, 3.62, 48.7], [2.26, 5.75, 48.93], [2.14, 9.82, 48.7], [4.33, 11.96, 48.93], [3.31, 4.76, 47.21], [3.28, 10.96, 47.21], [1.36, 1.62, 47.21], [5.23, 7.83, 47.21], [3.3, 1.56, 47.27], [3.29, 7.76, 47.27], [1.38, 3.62, 47.26], [5.25, 5.81, 47.22], [5.21, 9.83, 47.26], [1.34, 12.02, 47.22], [0.34, 4.71, 45.62], [0.34, 10.92, 45.63], [4.26, 1.61, 45.63], [2.33, 7.82, 45.63], [0.29, 1.61, 45.63], [0.39, 7.81, 45.63], [4.28, 3.63, 45.62], [2.3, 5.8, 45.62], [2.3, 9.84, 45.63], [4.29, 12.0, 45.63], [3.29, 4.71, 44.0], [3.29, 10.92, 44.0], [1.3, 1.61, 44.01], [5.28, 7.82, 44.0], [3.24, 1.61, 44.01], [3.34, 7.81, 44.0], [1.34, 3.63, 44.0], [5.25, 5.8, 44.0], [5.25, 9.84, 44.0], [1.34, 12.0, 44.0], [0.34, 4.71, 42.37], [0.34, 10.92, 42.38], [4.26, 1.61, 42.38], [2.33, 7.82, 42.38], [0.29, 1.61, 42.38], [0.39, 7.81, 42.38], [4.28, 3.63, 42.37], [2.3, 5.8, 42.37], [2.3, 9.84, 42.38], [4.29, 12.0, 42.38], [3.29, 4.71, 40.75], [3.29, 10.92, 40.75], [1.3, 1.61, 40.76], [5.28, 7.82, 40.75], [3.24, 1.61, 40.76], [3.34, 7.81, 40.75], [1.34, 3.63, 40.75], [5.25, 5.8, 40.75], [5.25, 9.84, 40.75], [1.34, 12.0, 40.75], [0.34, 4.71, 39.13], [0.34, 10.92, 39.13], [4.26, 1.61, 39.14], [2.33, 7.82, 39.13], [0.29, 1.61, 39.14], [0.39, 7.81, 39.13], [4.28, 3.63, 39.13], [2.3, 5.8, 39.13], [2.3, 9.84, 39.13], [4.29, 12.0, 39.13], [3.29, 4.68, 37.55], [3.3, 10.89, 37.51], [1.34, 1.6, 37.58], [5.28, 7.82, 37.51], [3.27, 1.64, 37.5], [3.33, 7.88, 37.49], [1.34, 3.6, 37.54], [5.21, 5.8, 37.5], [5.26, 9.85, 37.5], [1.36, 12.01, 37.47], [0.34, 4.69, 35.93], [0.33, 10.93, 35.85], [4.35, 1.65, 35.94], [2.31, 7.84, 35.87], [0.34, 1.63, 35.96], [0.4, 7.8, 35.88], [4.29, 3.66, 35.82], [2.2, 5.78, 36.02], [2.27, 9.87, 35.77], [4.28, 12.05, 35.86], [3.3, 5.15, 34.37], [3.31, 10.92, 34.25], [1.55, 1.68, 34.5], [5.24, 7.88, 34.27], [3.45, 1.56, 34.24], [3.38, 7.46, 34.38], [1.54, 3.55, 34.36], [5.35, 5.76, 34.22], [5.15, 9.8, 34.45], [1.37, 12.23, 34.16]], "relaxed_positions_A": [[2.83, 5.12, 7.55], [0.9, 6.64, 7.08], [2.5, 8.33, 8.35], [1.25, 10.63, 8.64], [4.67, 3.94, 8.8], [2.62, 12.16, 9.72], [0.03, 5.95, 9.15], [4.63, 7.86, 9.84], [1.67, 1.82, 9.56], [5.86, 9.78, 10.44], [3.01, 3.57, 10.48], [4.48, 11.65, 10.96], [1.49, 5.36, 10.94], [0.1, 1.31, 11.69], [2.93, 7.39, 11.8], [1.22, 9.31, 12.4], [4.2, 3.09, 12.44], [2.95, 11.2, 13.07], [0.0, 4.99, 13.07], [1.48, 0.8, 13.92], [4.42, 7.01, 13.92], [2.95, 2.59, 14.36], [0.0, 8.8, 14.36], [4.66, 10.7, 15.01], [1.71, 4.5, 15.01], [0.0, 0.19, 15.66], [2.95, 6.4, 15.66], [4.42, 1.98, 16.1], [1.48, 8.19, 16.1], [0.0, 4.0, 16.96], [2.95, 10.2, 16.96], [1.24, 12.1, 17.61], [4.19, 5.9, 17.61], [2.95, 1.59, 18.26], [0.0, 7.8, 18.26], [1.48, 3.61, 19.11], [4.42, 9.81, 19.11], [2.95, 5.4, 19.55], [0.0, 11.6, 19.55], [4.66, 1.09, 20.2], [1.71, 7.3, 20.2], [0.0, 3.0, 20.85], [2.95, 9.2, 20.85], [4.42, 4.79, 21.29], [1.48, 10.99, 21.29], [0.0, 6.8, 22.15], [2.95, 0.6, 22.15], [1.24, 2.5, 22.8], [4.19, 8.7, 22.8], [2.95, 4.4, 23.45], [0.0, 10.6, 23.45], [1.48, 6.41, 24.31], [4.42, 0.21, 24.31], [2.95, 8.2, 24.74], [0.0, 2.0, 24.74], [4.66, 3.9, 25.39], [1.71, 10.1, 25.39], [0.0, 5.8, 26.04], [2.95, 12.01, 26.04], [4.42, 7.59, 26.48], [1.48, 1.38, 26.48], [0.0, 9.61, 27.34], [2.95, 3.4, 27.34], [1.33, 5.42, 27.91], [4.13, 11.43, 28.01], [2.99, 7.35, 28.77], [5.86, 0.9, 28.55], [1.27, 9.21, 29.73], [4.63, 3.05, 29.36], [2.84, 10.99, 29.96], [0.08, 4.98, 29.83], [4.58, 6.61, 30.76], [1.73, 0.6, 30.47], [5.79, 8.43, 31.67], [2.99, 2.56, 30.95], [4.22, 10.36, 31.77], [2.01, 4.69, 31.28], [0.05, 12.22, 32.29], [4.41, 2.07, 32.76], [5.86, 4.26, 32.74], [3.29, 4.35, 50.3], [3.28, 10.56, 50.3], [1.69, 1.55, 50.24], [4.88, 7.76, 50.24], [3.49, 1.93, 50.42], [3.08, 8.13, 50.42], [1.38, 3.48, 50.5], [4.9, 5.83, 50.43], [5.19, 9.69, 50.5], [1.68, 12.03, 50.43], [0.33, 4.75, 48.95], [0.34, 10.96, 48.95], [4.39, 1.56, 48.85], [2.18, 7.77, 48.85], [0.4, 1.52, 48.84], [0.27, 7.72, 48.83], [4.44, 3.61, 48.67], [2.25, 5.75, 48.91], [2.14, 9.82, 48.67], [4.32, 11.95, 48.91], [3.3, 4.76, 47.19], [3.27, 10.96, 47.19], [1.35, 1.62, 47.19], [5.22, 7.82, 47.18], [3.29, 1.55, 47.25], [3.28, 7.75, 47.25], [1.37, 3.62, 47.24], [5.24, 5.81, 47.2], [5.2, 9.82, 47.24], [1.33, 12.01, 47.2], [0.33, 4.71, 45.6], [0.33, 10.91, 45.6], [4.25, 1.61, 45.61], [2.33, 7.81, 45.6], [0.29, 1.61, 45.61], [0.39, 7.81, 45.6], [4.28, 3.63, 45.6], [2.29, 5.79, 45.6], [2.29, 9.83, 45.6], [4.28, 12.0, 45.6], [3.28, 4.71, 43.98], [3.28, 10.91, 43.98], [1.3, 1.61, 43.98], [5.28, 7.81, 43.98], [3.24, 1.61, 43.99], [3.34, 7.81, 43.98], [1.33, 3.63, 43.98], [5.24, 5.79, 43.97], [5.24, 9.83, 43.98], [1.33, 12.0, 43.98], [0.33, 4.71, 42.35], [0.33, 10.91, 42.35], [4.25, 1.61, 42.36], [2.33, 7.81, 42.35], [0.29, 1.61, 42.36], [0.39, 7.81, 42.35], [4.28, 3.63, 42.35], [2.29, 5.79, 42.35], [2.29, 9.83, 42.35], [4.28, 12.0, 42.35], [3.28, 4.71, 40.73], [3.28, 10.91, 40.73], [1.3, 1.61, 40.74], [5.28, 7.81, 40.73], [3.24, 1.61, 40.74], [3.34, 7.81, 40.73], [1.33, 3.63, 40.73], [5.24, 5.79, 40.73], [5.24, 9.83, 40.73], [1.33, 12.0, 40.73], [0.33, 4.71, 39.1], [0.33, 10.91, 39.11], [4.25, 1.61, 39.11], [2.33, 7.81, 39.11], [0.29, 1.61, 39.11], [0.39, 7.81, 39.11], [4.28, 3.63, 39.1], [2.29, 5.79, 39.1], [2.29, 9.83, 39.11], [4.28, 12.0, 39.11], [3.28, 4.68, 37.5], [3.3, 10.88, 37.47], [1.33, 1.6, 37.56], [5.27, 7.82, 37.47], [3.25, 1.63, 37.49], [3.32, 7.86, 37.48], [1.34, 3.59, 37.53], [5.21, 5.8, 37.49], [5.25, 9.84, 37.5], [1.36, 12.0, 37.47], [0.32, 4.69, 35.89], [0.32, 10.94, 35.82], [4.33, 1.65, 35.93], [2.31, 7.83, 35.84], [0.32, 1.62, 35.96], [0.4, 7.79, 35.87], [4.28, 3.64, 35.82], [2.2, 5.77, 35.97], [2.26, 9.86, 35.77], [4.27, 12.05, 35.85], [3.26, 5.15, 34.27], [3.29, 10.91, 34.22], [1.51, 1.67, 34.48], [5.23, 7.89, 34.23], [3.42, 1.54, 34.25], [3.36, 7.48, 34.35], [1.5, 3.53, 34.35], [5.33, 5.77, 34.23], [5.11, 9.79, 34.48], [1.35, 12.21, 34.18]], "largest_force_eV_per_A": 0.028}, "notes_on_the_results": {"warnings": ["CdSiAs₂'s bare levels, and so the dipole, are those of its partly filled plane, and may be far from a real surface's. So may the line-up, where the crystals hardly bond."]}, "run_times": ["structure search with the learned potential PET-MAD and D3 (190 atoms): 681 s on 16 vCPUs (AMD EPYC).", "r²SCAN+rVV10 potentials and edges of a bulk crystal in our DFT code, 2 runs (8 to 10 atoms): 6 to 9 s each on 16 vCPUs (AMD EPYC, Intel Xeon).", "HSE06 band edges of a bulk crystal in our DFT code, 2 runs (8 to 10 atoms): 8 to 12 s each on 16 vCPUs (AMD EPYC).", "r²SCAN+rVV10 relaxation of a slab in our DFT code, 3 runs (80 to 190 atoms): 112 to 1,680 s each on 16 vCPUs (Intel Xeon).", "r²SCAN+rVV10 single point of a slab in our DFT code, 3 runs (80 to 190 atoms): 74 to 373 s each on 16 vCPUs (Intel Xeon)."]}